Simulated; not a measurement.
{"formula": "LaMgCuP2", "space_group": "P3m1", "property": "effective masses", "method": {"name": "r²SCAN without spin–orbit coupling or phonons, as the bare bands' conductivity masses, averaged over each edge's carriers at 300 K", "program": "The DFT code and BoltzTraP2 26.3.1", "known_error": "In our tests against HSE06 with spin–orbit coupling, r²SCAN's mean masses were 8% off for the electrons of 12 semiconductors and 13% off for the holes of nine, which were mostly too light."}, "notes": ["A carrier's mass is the harmonic mean over directions.", "The distance to the next band is the least at one k-point, among the states within 0.1 eV of the edge.", "Spin–orbit coupling splits a degenerate valence top, and can make the holes' density-of-states mass lighter."], "structure": {"cell": {"a": 4.147, "c": 6.924}, "sites": [["La", "1a", 0, 0, 0], ["Mg", "1b", "1/3", "2/3", 0.4027], ["Cu", "1c", "2/3", "1/3", 0.6588], ["P", "1b", "1/3", "2/3", 0.7597], ["P", "1c", "2/3", "1/3", 0.2787]], "relaxed_in": "r²SCAN", "starting_structure": "a guess, made by putting other elements into another crystal's structure, and relaxing or resizing it with learned potentials"}, "values": {"electron_mass_mₑ": 0.6, "electron_masses_by_direction_mₑ": {"in the ab plane": 0.57, "along c": 0.66}, "electron_density_of_states_mass_mₑ": 1.6, "effective_density_of_conduction_states_at_300_K_per_cm3": 5.2e+19, "conduction_bottom_at": "L", "distance_to_the_next_conduction_band_eV": 1.26, "hole_mass_mₑ": 0.53, "hole_masses_by_direction_mₑ": {"in the ab plane": 0.44, "along c": 0.9}, "hole_density_of_states_mass_mₑ": 1.0, "effective_density_of_valence_states_at_300_K_per_cm3": 2.5e+19, "valence_top_at": "Γ", "distance_to_the_next_valence_band_eV": 0.0}, "ground_state": {"method": "r²SCAN", "program": "dft", "energy_above_hull_meV_per_atom": 0, "magnetic_order": "none"}, "notes_on_the_results": {"notes": ["Two bands meet at the valence top.", "The remaining notes are on the crystal's structure and ground state.", "At its size, the gap in r²SCAN is typically 20 to 40% too narrow, by our tests, and can be under half the real one."]}, "run_times": {"this_property": ["r²SCAN single point with band energies, 5 runs (5 atoms, 288 k-points): from 12 s (bands at 72 k-points) to 22 s (bands at 320 k-points) on 4 vCPUs (AMD EPYC), summing to 84 s.", "BoltzTraP2, band interpolation and Boltzmann transport (5 atoms, 4 bands, 553 irreducible k-points): 8 s on 4 vCPUs (AMD EPYC).", "Together these used 6.1 vCPU-minutes."]}}